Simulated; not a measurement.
{"material": "Fm-3m GeTe(111) on P-62m CaAgP(10-10)", "family": "junctions of semiconductors and insulators", "design": {"substrate": "CaAgP", "film": "GeTe Fm-3m", "fit": 1}, "method": "One abrupt interface between two stoichiometric slabs in vacuum, at 0 K, with the film strained to the substrate. Indices are on the axes of each space group's standard setting. Each crystal was relaxed beforehand in r²SCAN+rVV10 in VASP. The learned potential PET-MAD ranked its faces and endings, and with D3 chose the arrangement, and but for magnetic metals and some other magnets set the film's thinning and inner displacements and each slab's far face, which DFT holds as they are. r²SCAN+rVV10 in our DFT code (PAW, 480 eV, dipole correction) relaxed up to 6 Å on each side of the interface, and the same atoms of each slab alone, for up to three pairs of endings. The values are those of the pair with the highest work of separation less the cost of its two cuts, which is the potential's less what the bare slabs gain in DFT. Band edges are those of the unstrained bulk crystals in HSE06, plus any spin–orbit shift from r²SCAN in VASP, lined up by the atoms' potentials in each slab's middle, and followed to the interface along any field there.", "check_against_measurements": {"summary": "The valence offsets were compared with published measurements on 103 pairs, whatever face was measured, and the conduction offsets on 40, many of them derived from measured gaps. They were 0.91 and 0.93 eV off (root mean square). Half of the valence offsets were within 0.38 eV, but 19 missed by over 1 eV, and the worst by 3.9 eV. Sorted afterwards, those with a face that is said to be made neutral by a partly filled plane, or with a warning of a field, did no better than predicting no change, and those with a gap of over 6 eV were about 1.2 eV off. The work and the dipole are unchecked. About a fifth of the library was added after this comparison: most of its magnets, ordered alloys and semimetals, every crystal of over 24 atoms, and those with Pr, Nd or a noble gas.", "properties": {"valence offset": {"bar": "missed, with a mean error in a change of 0.92 eV, against a bar of 0.35 and 1.76 for predicting no change", "least_change_taken_as_resolved": "0.95 eV"}, "conduction offset": {"bar": "missed, with a mean error in a change of 0.70 eV, against a bar of 0.35 and 1.42 for predicting no change", "least_change_taken_as_resolved": "0.95 eV"}}}, "known_limit": "Our DFT code often warns that a k-mesh, which is shifted off Γ, lacks the crystal's symmetry. For 107 bulk crystals with that warning, the HSE06 gaps were within 0.1 eV of VASP's. Its effect on the slabs is untested.", "warnings": ["Spin–orbit coupling may close or invert GeTe's gap, which these edges don't allow for, so they may be out by a few tenths of an eV.", "Nothing tests how far the two crystals would react in time, or whether this interface could be grown. Other faces, endings or oxygen contents can give very different values."], "caution": "Some of these results are doubtful; see the notes after them.", "substrate": {"formula": "CaAgP", "space_group": "P-62m", "lattice_lengths_A": [7.004, 7.004, 4.173], "face": "(10-10)", "cells_in_the_ending": 1, "outer_planes_before_relaxing": "Ca, P at 0.5 Å, Ag at 1.0 Å, CaAgP at 2.5 Å", "on_the_relaxed_bare_face": "each element's outermost atom lies at a depth of 0.0 Å for Ca, 0.5 Å for P and 1.1 Å for Ag", "hse06_gap_eV": 0.14, "r2scan_rvv10_gap_without_spin_orbit_coupling_eV": 0.08, "spin_orbit_coupling_included": true, "bare_ionisation_energy_eV": 2.54, "bare_electron_affinity_eV": 2.39}, "film": {"formula": "GeTe", "space_group": "Fm-3m", "lattice_lengths_A": [5.945, 5.945, 5.945], "face": "(111)", "cells_in_the_ending": 2, "outer_planes_before_relaxing": "Ge, Te₂ at 1.7 Å", "on_the_relaxed_bare_face": "each element's outermost atom lies at a depth of 0.0 Å for Ge and 1.3 Å for Te", "note": "The lattice lengths are the unstrained crystal's, and the bare levels the strained film's.", "hse06_gap_eV": 0.28, "r2scan_rvv10_gap_without_spin_orbit_coupling_eV": 0.12, "spin_orbit_coupling_included": true, "bare_ionisation_energy_eV": 4.39, "bare_electron_affinity_eV": 4.11}, "fit": "2 cells of GeTe(111) on 1 of CaAgP(10-10), with [10-1] along [0001], in 29.2 Å² and 64 atoms; the film is strained by −0.7% and −3.8% in the plane and +2.2% along its normal", "values": {"valence_offset_eV": -0.07, "conduction_offset_eV": 0.07, "work_of_separation_J_per_m2": 1.29, "shortest_distance_across_A": 2.55, "interface_dipole_eV": 1.78, "alignment": "between types I and II, as the two valence edges are nearly level"}, "standard_errors": {}, "definitions": {"valence_offset_eV": "The film's valence edge less the substrate's.", "conduction_offset_eV": "The film's conduction edge less the substrate's.", "work_of_separation_J_per_m2": "The energy to part the interface into two relaxed slabs, with the film still strained.", "shortest_distance_across_A": "The shortest distance between an atom of the substrate and one of the film.", "interface_dipole_eV": "How far joining raises the film's levels against the substrate's, from where a common vacuum level puts them."}, "search": ["the learned potential PET-MAD, with D3's dispersion, relaxed 48 placings of 3 pairs of endings, and has a work of separation of 1.42 J/m² for this one", "CaAgP ends, before relaxing and in one cell of its face, in Ca, P at 0.5 Å, Ag at 1.0 Å, CaAgP at 2.5 Å", "GeTe(111) is made neutral by a partly filled outer plane, and ends, before relaxing and in 2 cells of its face, in Ge, Te₂ at 1.7 Å"], "other_endings": ["in the same DFT with CaAgP ending in Ag, P at 0.5 Å, Ca at 1.0 Å, Ca at 2.0 Å, which ranks 0.05 J/m² behind: valence offset −0.42 eV, conduction offset −0.28 eV, dipole +0.30 eV and work of separation 1.27 J/m², with a bare ionisation energy of 3.67 eV for CaAgP and Ge–P nearest across (its joined cell's furthest atom, of Te, moved 1.06 Å; less sure, for a field in a slab and charge in r²SCAN's own bands)", "in the same DFT with CaAgP ending in CaAgP, Ag at 1.5 Å, P at 2.0 Å, Ca at 2.5 Å, which ranks 0.08 J/m² behind: valence offset +0.05 eV, conduction offset +0.19 eV, dipole +1.14 eV and work of separation 1.23 J/m², with a bare ionisation energy of 3.30 eV for CaAgP and Ge–P nearest across (its joined cell's furthest atom, of Ge, moved 0.61 Å)"], "bonding": "shortest distance across 2.55 Å (Ge–P, the film's atom first); contacts within 1.17 times their covalent radii and 0.7 Å of both atoms' shortest: Ge–P 3.4 per nm² at 2.55 Å, Ge–Ag 3.4 per nm² at 2.88 Å, Te–Ca 10.3 per nm² at 3.14–3.26 Å, Te–Ag 3.4 per nm² at 3.27 Å", "structure": {"cell_A": [[4.173, 0.0, 0.0], [0.0, 7.004, 0.0], [0.0, 0.0, 61.44]], "symbols": "Ca P Ag Ca Ag P Ag P Ca Ca P Ag Ca Ag P Ag P Ca Ca P Ag Ca Ag P Ag P Ca Ca P Ag Ca Ag P Ag P Ca Ge Te Te Ge Ge Te Te Ge Ge Te Te Ge Ge Te Te Ge Ge Te Te Ge Ge Te Te Ge Ge Te Te Ge", "substrate_atoms": 36, "positions_from_the_learned_potential_A": [[4.17, 1.84, 6.64], [2.08, 0.09, 7.09], [2.08, 4.63, 7.73], [4.17, 6.44, 9.05], [2.08, 1.78, 9.11], [0.0, 3.51, 9.02], [2.09, 4.39, 10.63], [2.09, 0.01, 11.13], [0.0, 2.06, 11.58], [0.0, 5.56, 12.64], [2.09, 3.5, 13.12], [2.09, 0.88, 13.62], [0.0, 2.89, 15.14], [2.09, 5.25, 15.14], [0.0, 7.0, 15.14], [2.09, 0.88, 16.67], [2.09, 3.5, 17.17], [0.0, 5.56, 17.65], [0.0, 2.06, 18.71], [2.09, 7.0, 19.19], [2.09, 4.38, 19.69], [0.0, 6.39, 21.21], [2.09, 1.74, 21.21], [0.0, 3.5, 21.21], [2.09, 4.38, 22.73], [2.09, 0.0, 23.23], [0.0, 2.06, 23.71], [4.17, 5.55, 24.76], [2.09, 3.5, 25.24], [2.09, 0.87, 25.71], [0.01, 2.92, 27.25], [2.08, 5.26, 27.29], [0.02, 6.97, 27.29], [2.17, 0.96, 28.63], [2.1, 3.55, 29.28], [0.02, 5.68, 30.01], [0.03, 6.38, 54.8], [2.12, 0.6, 53.41], [0.04, 4.04, 53.37], [2.12, 5.13, 51.83], [0.03, 1.59, 51.34], [0.04, 6.33, 49.76], [2.12, 2.83, 49.85], [0.03, 3.92, 48.04], [2.12, 0.42, 48.04], [2.12, 5.09, 46.28], [0.03, 1.59, 46.28], [2.12, 2.76, 44.53], [0.03, 6.26, 44.53], [0.03, 3.92, 42.77], [2.12, 0.42, 42.77], [0.03, 1.59, 41.02], [2.12, 5.09, 41.02], [2.12, 2.76, 39.26], [0.03, 6.26, 39.26], [2.12, 0.42, 37.51], [0.03, 3.92, 37.51], [0.03, 1.51, 35.86], [2.11, 5.03, 35.73], [0.11, 6.36, 33.95], [2.12, 2.73, 34.05], [2.11, 0.29, 32.02], [0.02, 3.82, 32.53], [0.29, 2.21, 30.41]], "relaxed_positions_A": [[4.17, 1.84, 6.64], [2.08, 0.09, 7.09], [2.08, 4.63, 7.73], [4.17, 6.44, 9.05], [2.08, 1.78, 9.11], [0.0, 3.51, 9.02], [2.09, 4.39, 10.63], [2.09, 0.01, 11.13], [0.0, 2.06, 11.58], [0.0, 5.56, 12.64], [2.09, 3.5, 13.12], [2.09, 0.88, 13.62], [0.0, 2.89, 15.14], [2.09, 5.25, 15.14], [0.0, 7.0, 15.14], [2.09, 0.88, 16.67], [2.09, 3.5, 17.17], [0.0, 5.56, 17.65], [0.0, 2.06, 18.71], [2.09, 7.0, 19.19], [2.09, 4.38, 19.69], [0.0, 6.39, 21.21], [2.09, 1.74, 21.21], [0.0, 3.5, 21.21], [2.09, 4.38, 22.73], [2.09, 0.0, 23.23], [0.0, 2.06, 23.71], [4.17, 5.55, 24.78], [2.09, 3.5, 25.25], [2.09, 0.87, 25.72], [0.01, 2.9, 27.28], [2.08, 5.27, 27.3], [0.02, 6.97, 27.3], [2.17, 0.94, 28.67], [2.09, 3.55, 29.25], [0.01, 5.61, 30.01], [0.03, 6.39, 54.89], [2.12, 0.61, 53.51], [0.03, 4.06, 53.47], [2.12, 5.15, 51.92], [0.03, 1.6, 51.43], [0.03, 6.34, 49.85], [2.12, 2.85, 49.94], [0.03, 3.94, 48.13], [2.12, 0.43, 48.13], [2.12, 5.1, 46.38], [0.03, 1.6, 46.38], [2.12, 2.77, 44.62], [0.03, 6.27, 44.62], [0.03, 3.94, 42.87], [2.12, 0.43, 42.87], [0.03, 1.6, 41.11], [2.12, 5.1, 41.11], [2.12, 2.77, 39.36], [0.03, 6.27, 39.36], [2.12, 0.43, 37.6], [0.03, 3.94, 37.6], [0.01, 1.53, 35.95], [2.11, 5.06, 35.73], [0.11, 6.34, 34.07], [2.1, 2.71, 34.08], [2.1, 0.28, 31.87], [-0.0, 3.85, 32.6], [0.31, 2.18, 30.48]], "largest_force_eV_per_A": 0.069}, "notes_on_the_results": {"warnings": ["GeTe's bare levels, and so the dipole, are those of its partly filled plane, and may be far from a real surface's. So may the line-up, where the crystals hardly bond."]}, "run_times": ["structure search with the learned potential PET-MAD and D3 (64 atoms): 165 s on 16 vCPUs (AMD EPYC).", "r²SCAN+rVV10 potentials and edges of a bulk crystal in our DFT code, 2 runs (2 to 9 atoms): 3 to 7 s each on 16 vCPUs (AMD EPYC).", "HSE06 band edges of a bulk crystal in our DFT code, 2 runs (2 to 9 atoms): 5 to 9 s each on 16 vCPUs (AMD EPYC).", "r²SCAN+rVV10 relaxation of a slab in our DFT code, 7 runs (28 to 64 atoms): 28 to 185 s each on 16 vCPUs (AMD EPYC, Intel Xeon).", "r²SCAN+rVV10 single point of a slab in our DFT code, 7 runs (28 to 64 atoms): 26 to 143 s each on 16 vCPUs (AMD EPYC)."]}